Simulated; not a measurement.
{"material": "R3m MoS₂(0001) on P-43m Cu₃NbS₄(110)", "family": "junctions of semiconductors and insulators", "design": {"substrate": "Cu3NbS4", "film": "MoS2 R3m", "fit": 1}, "method": "One abrupt interface between two stoichiometric slabs in vacuum, at 0 K, with the film strained to the substrate. Indices are on the axes of each space group's standard setting. Each crystal was relaxed beforehand in r²SCAN+rVV10 in VASP. The learned potential PET-MAD ranked its faces and endings, and with D3 chose the arrangement, and but for magnetic metals and some other magnets set the film's thinning and inner displacements and each slab's far face, which DFT holds as they are. r²SCAN+rVV10 in our DFT code (PAW, 480 eV, dipole correction) relaxed up to 6 Å on each side of the interface, and the same atoms of each slab alone, for up to three pairs of endings. The values are those of the pair with the highest work of separation less the cost of its two cuts, which is the potential's. That pair's bare substrate is then looked up in a table, made once beforehand, of the slabs that this library's calculations relaxed for the same cut of that face. The lowest in the same cell and on the same k-mesh is taken, unless one on another mesh, or in a smaller cell that tiles this one, is clearly lower. Any with more paired anions is passed over. The table's slab is run as it stands, in this cell and on this k-mesh, and here it's 0.22 J/m² lower than the search's own. So the work of separation, the substrate's bare levels and the dipole are that slab's. The bare film is the search's own, and may not be its lowest. The film is then joined to that slab again, as it is wherever under 0.5 J/m² of work is left. On that build the new cell ends within 0.05 J/m² of the first, so the first is reported, with none of its values from that build. The field that carries the joined cell's band edges to the interface is still fitted with the search's own slab. Band edges are those of the unstrained bulk crystals in HSE06, plus any spin–orbit shift, lined up by the atoms' potentials in each slab's middle, and followed to the interface along any field there. The spin–orbit shifts of Cu₃NbS₄ and MoS₂ are from r²SCAN in VASP.", "check_against_measurements": {"summary": "The valence offsets were compared with published measurements on 103 pairs, whatever face was measured, and the conduction offsets on 40, many of them derived from measured gaps. They were 0.91 and 0.93 eV off (root mean square). Half of the valence offsets were within 0.38 eV, but 19 missed by over 1 eV, and the worst by 3.9 eV. Sorted afterwards, those with a face that is said to be made neutral by a partly filled plane, or with a warning of a field, did no better than predicting no change, and those with a gap of over 6 eV were about 1.2 eV off. The work and the dipole are unchecked. About a fifth of the library was added after this comparison: most of its magnets, ordered alloys and semimetals, every crystal of over 24 atoms, and those with Pr, Nd or a noble gas.", "properties": {"valence offset": {"bar": "missed, with a mean error in a change of 0.92 eV, against a bar of 0.35 and 1.76 for predicting no change", "least_change_taken_as_resolved": "0.95 eV"}, "conduction offset": {"bar": "missed, with a mean error in a change of 0.70 eV, against a bar of 0.35 and 1.42 for predicting no change", "least_change_taken_as_resolved": "0.95 eV"}}}, "known_limit": "Our DFT code often warns that a k-mesh, which is shifted off Γ, lacks the crystal's symmetry. For 107 bulk crystals with that warning, the HSE06 gaps were within 0.1 eV of VASP's. Its effect on the slabs is untested.", "warnings": ["Nothing tests how far the two crystals would react in time, or whether this interface could be grown. Other faces, endings or oxygen contents can give very different values."], "caution": "Some of these results are doubtful; see the notes after them.", "substrate": {"formula": "Cu3NbS4", "space_group": "P-43m", "lattice_lengths_A": [5.448, 5.448, 5.448], "face": "(110)", "cells_in_the_ending": 1, "outer_planes_before_relaxing": "CuS, CuNbS₂ at 1.9 Å (the cut goes through a plane of Cu₂S₂, and leaves it partly filled, with CuS)", "on_the_relaxed_bare_face": "each element's outermost atom lies at a depth of 0.0 Å for S, 1.7 Å for Nb and 1.9 Å for Cu", "hse06_gap_eV": 2.58, "r2scan_rvv10_gap_without_spin_orbit_coupling_eV": 1.81, "spin_orbit_coupling_included": true, "bare_ionisation_energy_eV": 7.5, "bare_electron_affinity_eV": 4.92}, "film": {"formula": "MoS2", "space_group": "R3m", "lattice_lengths_A": [3.178, 3.178, 18.608], "face": "(0001)", "cells_in_the_ending": 1, "outer_planes_before_relaxing": "S, Mo at 1.6 Å", "on_the_relaxed_bare_face": "each element's outermost atom lies at a depth of 0.0 Å for S and 1.6 Å for Mo", "note": "The lattice lengths are the unstrained crystal's, and the bare levels the strained film's.", "hse06_gap_eV": 1.41, "r2scan_rvv10_gap_without_spin_orbit_coupling_eV": 1.02, "spin_orbit_coupling_included": true, "bare_ionisation_energy_eV": 5.64, "bare_electron_affinity_eV": 4.22}, "fit": "10 cells of MoS₂(0001) on 2 of Cu₃NbS₄(110), with [10-10] along [001], in 83.9 Å² and 200 atoms; the film is strained by −1.0% and −3.0% in the plane and +1.4% along its normal", "values": {"valence_offset_eV": -0.32, "conduction_offset_eV": -1.49, "work_of_separation_J_per_m2": 0.19, "shortest_distance_across_A": 2.2, "interface_dipole_eV": -2.18, "alignment": "staggered (type II), with the lower conduction edge in MoS₂ and the higher valence edge in Cu₃NbS₄"}, "standard_errors": {"valence_offset_eV": 1.09, "conduction_offset_eV": 1.09, "work_of_separation_J_per_m2": 0.01, "shortest_distance_across_A": 0.51, "interface_dipole_eV": 1.09}, "definitions": {"valence_offset_eV": "The film's valence edge less the substrate's.", "conduction_offset_eV": "The film's conduction edge less the substrate's.", "work_of_separation_J_per_m2": "The energy to part the interface into two relaxed slabs, with the film still strained.", "shortest_distance_across_A": "The shortest distance between an atom of the substrate and one of the film.", "interface_dipole_eV": "How far joining raises the film's levels against the substrate's, from where a common vacuum level puts them.", "standard_errors": "Rough allowances for tied endings or joined cells, a field in a slab, charge in r²SCAN's bands or a semimetal's gap on the k-mesh. They aren't statistical, and leave out the method's own error."}, "search": ["the learned potential PET-MAD, with D3's dispersion, relaxed 32 placings, and has a work of separation of 0.45 J/m² for this one, against its own bare slabs", "Cu₃NbS₄ ends, before relaxing and in one cell of its face, in CuS, CuNbS₂ at 1.9 Å (the cut goes through a plane of Cu₂S₂, and leaves it partly filled, with CuS)", "MoS₂ ends, before relaxing and in one cell of its face, in S, Mo at 1.6 Å"], "other_endings": [], "bonding": "shortest distance across 2.20 Å (S–Cu, the film's atom first); contacts within 1.17 times their covalent radii and 0.7 Å of both atoms' shortest: S–Cu 2.4 per nm² at 2.20–2.33 Å", "structure": {"cell_A": [[5.448, 0.0, 0.0], [0.0, 15.409, 0.0], [0.0, 0.0, 57.6]], "symbols": "Cu S Cu Nb S S S Cu Cu S Cu Nb S S S Cu Cu S Cu Nb S S S Cu Cu S Cu Nb S S S Cu Cu S Cu Nb S S S Cu Cu S Cu Nb S S S Cu Cu S Cu Nb S S S Cu Cu S Cu Nb S S S Cu Cu S Cu Nb S S S Cu Cu S Cu Nb S S S Cu S Mo S S Mo S S Mo S S Mo S S Mo S S Mo S S Mo S S Mo S S Mo S S Mo S S Mo S S Mo S S Mo S S Mo S S Mo S S Mo S S Mo S S Mo S S Mo S S Mo S S Mo S S Mo S S Mo S S Mo S S Mo S S Mo S S Mo S S Mo S S Mo S S Mo S S Mo S S Mo S S Mo S S Mo S S Mo S S Mo S S Mo S S Mo S S Mo S S Mo S", "substrate_atoms": 80, "positions_from_the_learned_potential_A": [[2.97, 5.98, 7.53], [4.18, 4.19, 7.09], [0.01, 3.94, 9.02], [2.74, 3.85, 8.92], [1.4, 5.81, 9.09], [1.36, 2.04, 8.98], [4.03, 3.81, 10.84], [2.67, 1.93, 10.89], [2.77, 5.74, 10.94], [4.06, 0.0, 10.95], [0.0, 0.0, 12.84], [2.72, 0.0, 12.84], [1.39, 1.89, 12.84], [1.39, 5.82, 12.84], [4.06, 0.0, 14.72], [2.72, 5.78, 14.76], [2.72, 1.93, 14.76], [4.06, 3.85, 14.8], [0.0, 3.85, 16.69], [2.72, 3.85, 16.69], [1.39, 5.74, 16.69], [1.39, 1.96, 16.69], [4.06, 3.85, 18.58], [2.72, 1.93, 18.61], [2.72, 5.78, 18.61], [4.06, 0.0, 18.65], [0.0, 0.0, 20.54], [2.72, 0.0, 20.54], [1.39, 1.89, 20.54], [1.39, 5.82, 20.54], [4.04, 0.04, 22.43], [2.72, 5.82, 22.5], [2.7, 1.99, 22.46], [4.05, 3.91, 22.5], [0.09, 3.99, 24.28], [2.81, 3.89, 24.46], [1.52, 5.85, 24.53], [1.41, 2.08, 24.37], [4.29, 4.02, 26.19], [2.81, 5.76, 26.44], [2.97, 13.69, 7.53], [4.18, 11.9, 7.09], [0.01, 11.64, 9.02], [2.74, 11.55, 8.92], [1.4, 13.51, 9.09], [1.36, 9.74, 8.98], [4.03, 11.52, 10.84], [2.67, 9.63, 10.89], [2.77, 13.44, 10.94], [4.06, 7.7, 10.95], [0.0, 7.7, 12.84], [2.72, 7.7, 12.84], [1.39, 9.59, 12.84], [1.39, 13.52, 12.84], [4.06, 7.7, 14.72], [2.72, 13.48, 14.76], [2.72, 9.63, 14.76], [4.06, 11.56, 14.8], [0.0, 11.56, 16.69], [2.72, 11.56, 16.69], [1.39, 13.44, 16.69], [1.39, 9.67, 16.69], [4.06, 11.56, 18.58], [2.72, 9.63, 18.61], [2.72, 13.48, 18.61], [4.06, 7.7, 18.65], [0.0, 7.7, 20.54], [2.72, 7.7, 20.54], [1.39, 9.59, 20.54], [1.39, 13.52, 20.54], [4.07, 7.73, 22.41], [2.72, 13.53, 22.55], [2.78, 9.68, 22.35], [4.06, 11.62, 22.42], [0.06, 11.54, 24.24], [2.78, 11.42, 24.34], [1.5, 13.38, 24.62], [1.38, 9.64, 24.17], [4.21, 11.23, 26.08], [2.71, 12.89, 26.52], [2.77, 3.67, 50.51], [0.96, 3.67, 48.93], [2.77, 3.67, 47.36], [3.69, 2.13, 44.33], [1.88, 2.13, 42.75], [3.69, 2.13, 41.18], [1.88, 2.13, 38.04], [2.79, 3.67, 36.46], [1.88, 2.13, 34.89], [2.81, 3.69, 31.89], [0.98, 3.66, 30.33], [2.77, 3.62, 28.76], [2.77, 6.75, 50.51], [0.96, 6.75, 48.93], [2.77, 6.75, 47.36], [3.69, 5.21, 44.33], [1.88, 5.21, 42.75], [3.69, 5.21, 41.18], [1.88, 5.21, 38.04], [2.79, 6.75, 36.46], [1.88, 5.21, 34.89], [2.81, 6.77, 31.8], [1.0, 6.75, 30.24], [2.81, 6.69, 28.59], [0.04, 5.21, 50.51], [3.68, 5.21, 48.93], [0.04, 5.21, 47.36], [0.97, 3.67, 44.33], [4.61, 3.67, 42.75], [0.97, 3.67, 41.18], [4.6, 3.67, 38.04], [0.07, 5.21, 36.46], [4.6, 3.67, 34.89], [0.08, 5.25, 31.86], [3.72, 5.2, 30.26], [0.1, 5.18, 28.73], [2.77, 9.83, 50.51], [0.96, 9.83, 48.93], [2.77, 9.84, 47.36], [3.69, 8.29, 44.33], [1.88, 8.29, 42.75], [3.69, 8.29, 41.18], [1.88, 8.29, 38.04], [2.79, 9.83, 36.46], [1.88, 8.29, 34.89], [2.82, 9.8, 31.82], [1.01, 9.83, 30.26], [2.8, 9.84, 28.68], [0.04, 8.29, 50.51], [3.68, 8.29, 48.93], [0.04, 8.3, 47.36], [0.97, 6.75, 44.33], [4.61, 6.75, 42.75], [0.97, 6.75, 41.18], [4.6, 6.75, 38.04], [0.07, 8.29, 36.46], [4.6, 6.75, 34.89], [0.06, 8.28, 31.81], [3.72, 8.28, 30.21], [0.1, 8.3, 28.66], [2.77, 12.92, 50.51], [0.96, 12.91, 48.93], [2.77, 12.92, 47.36], [3.69, 11.37, 44.33], [1.88, 11.37, 42.75], [3.69, 11.37, 41.18], [1.88, 11.37, 38.04], [2.79, 12.91, 36.46], [1.88, 11.37, 34.89], [2.81, 12.9, 31.86], [0.98, 12.92, 30.31], [2.78, 12.96, 28.73], [0.04, 11.38, 50.51], [3.68, 11.37, 48.93], [0.04, 11.38, 47.36], [0.97, 9.83, 44.33], [4.61, 9.83, 42.75], [0.97, 9.83, 41.18], [4.6, 9.83, 38.04], [0.07, 11.37, 36.46], [4.6, 9.83, 34.89], [0.08, 11.35, 31.86], [3.73, 11.36, 30.26], [0.12, 11.39, 28.74], [2.77, 0.59, 50.51], [0.96, 0.59, 48.93], [2.77, 0.59, 47.36], [3.69, 14.46, 44.33], [1.88, 14.45, 42.75], [3.69, 14.46, 41.18], [1.88, 14.46, 38.04], [2.79, 0.59, 36.46], [1.88, 14.46, 34.89], [2.8, 0.58, 31.9], [0.99, 0.59, 30.33], [2.8, 0.6, 28.75], [0.04, 14.46, 50.51], [3.68, 14.46, 48.93], [0.04, 14.46, 47.36], [0.97, 12.91, 44.33], [4.61, 12.91, 42.75], [0.97, 12.92, 41.18], [4.6, 12.91, 38.04], [0.07, 14.45, 36.46], [4.6, 12.92, 34.89], [0.07, 14.45, 31.9], [3.72, 14.47, 30.32], [0.08, 14.48, 28.75], [0.04, 2.13, 50.51], [3.68, 2.13, 48.93], [0.04, 2.13, 47.36], [0.97, 0.59, 44.33], [4.61, 0.59, 42.75], [0.97, 0.59, 41.18], [4.6, 0.59, 38.04], [0.07, 2.13, 36.46], [4.6, 0.59, 34.89], [0.08, 2.13, 31.91], [3.71, 2.12, 30.33], [0.07, 2.12, 28.76]], "relaxed_positions_A": [[2.97, 5.98, 7.53], [4.18, 4.19, 7.09], [0.01, 3.94, 9.02], [2.74, 3.85, 8.92], [1.4, 5.81, 9.09], [1.36, 2.04, 8.98], [4.03, 3.81, 10.84], [2.67, 1.93, 10.89], [2.77, 5.74, 10.94], [4.06, 0.0, 10.95], [0.0, 0.0, 12.84], [2.72, 0.0, 12.84], [1.39, 1.89, 12.84], [1.39, 5.82, 12.84], [4.06, 0.0, 14.72], [2.72, 5.78, 14.76], [2.72, 1.93, 14.76], [4.06, 3.85, 14.8], [0.0, 3.85, 16.69], [2.72, 3.85, 16.69], [1.39, 5.74, 16.69], [1.39, 1.96, 16.69], [4.06, 3.85, 18.58], [2.72, 1.93, 18.61], [2.72, 5.78, 18.61], [4.06, 0.0, 18.65], [0.0, 0.0, 20.54], [2.72, 0.0, 20.54], [1.39, 1.89, 20.54], [1.39, 5.82, 20.54], [4.05, 0.04, 22.44], [2.74, 5.82, 22.51], [2.7, 1.99, 22.46], [4.05, 3.92, 22.49], [0.08, 3.99, 24.28], [2.79, 3.89, 24.44], [1.51, 5.85, 24.52], [1.39, 2.08, 24.35], [4.26, 4.04, 26.2], [2.8, 5.79, 26.44], [2.97, 13.69, 7.53], [4.18, 11.9, 7.09], [0.01, 11.64, 9.02], [2.74, 11.55, 8.92], [1.4, 13.51, 9.09], [1.36, 9.74, 8.98], [4.03, 11.52, 10.84], [2.67, 9.63, 10.89], [2.77, 13.44, 10.94], [4.06, 7.7, 10.95], [0.0, 7.7, 12.84], [2.72, 7.7, 12.84], [1.39, 9.59, 12.84], [1.39, 13.52, 12.84], [4.06, 7.7, 14.72], [2.72, 13.48, 14.76], [2.72, 9.63, 14.76], [4.06, 11.56, 14.8], [0.0, 11.56, 16.69], [2.72, 11.56, 16.69], [1.39, 13.44, 16.69], [1.39, 9.67, 16.69], [4.06, 11.56, 18.58], [2.72, 9.63, 18.61], [2.72, 13.48, 18.61], [4.06, 7.7, 18.65], [0.0, 7.7, 20.54], [2.72, 7.7, 20.54], [1.39, 9.59, 20.54], [1.39, 13.52, 20.54], [4.08, 7.73, 22.41], [2.73, 13.52, 22.55], [2.77, 9.67, 22.35], [4.06, 11.62, 22.42], [0.06, 11.53, 24.23], [2.77, 11.42, 24.33], [1.51, 13.38, 24.62], [1.37, 9.64, 24.18], [4.2, 11.24, 26.09], [2.73, 12.91, 26.53], [2.76, 3.66, 50.61], [0.95, 3.66, 49.04], [2.76, 3.67, 47.46], [3.68, 2.12, 44.43], [1.87, 2.12, 42.86], [3.68, 2.12, 41.28], [1.87, 2.12, 38.14], [2.78, 3.66, 36.57], [1.87, 2.12, 34.99], [2.81, 3.68, 31.91], [0.99, 3.66, 30.35], [2.77, 3.62, 28.78], [2.76, 6.75, 50.61], [0.95, 6.75, 49.04], [2.76, 6.75, 47.46], [3.68, 5.2, 44.43], [1.87, 5.2, 42.86], [3.68, 5.21, 41.28], [1.87, 5.2, 38.14], [2.78, 6.74, 36.57], [1.87, 5.21, 34.99], [2.81, 6.76, 31.81], [1.0, 6.74, 30.25], [2.81, 6.67, 28.6], [0.03, 5.21, 50.61], [3.67, 5.2, 49.04], [0.03, 5.21, 47.46], [0.96, 3.66, 44.43], [4.6, 3.66, 42.86], [0.96, 3.66, 41.28], [4.59, 3.66, 38.14], [0.06, 5.2, 36.57], [4.59, 3.66, 34.99], [0.08, 5.24, 31.87], [3.72, 5.19, 30.28], [0.09, 5.17, 28.73], [2.76, 9.83, 50.61], [0.95, 9.83, 49.04], [2.76, 9.83, 47.46], [3.68, 8.29, 44.43], [1.87, 8.29, 42.86], [3.68, 8.29, 41.28], [1.87, 8.29, 38.14], [2.78, 9.83, 36.57], [1.87, 8.29, 34.99], [2.82, 9.79, 31.82], [1.0, 9.82, 30.26], [2.8, 9.84, 28.67], [0.03, 8.29, 50.61], [3.67, 8.29, 49.04], [0.03, 8.29, 47.46], [0.96, 6.75, 44.43], [4.6, 6.74, 42.86], [0.96, 6.75, 41.28], [4.59, 6.75, 38.14], [0.06, 8.29, 36.57], [4.59, 6.75, 34.99], [0.07, 8.28, 31.81], [3.72, 8.27, 30.2], [0.1, 8.29, 28.65], [2.76, 12.91, 50.61], [0.95, 12.91, 49.04], [2.76, 12.91, 47.46], [3.68, 11.37, 44.43], [1.87, 11.37, 42.86], [3.68, 11.37, 41.28], [1.87, 11.37, 38.14], [2.78, 12.91, 36.57], [1.87, 11.37, 34.99], [2.81, 12.88, 31.87], [0.99, 12.92, 30.33], [2.79, 12.96, 28.73], [0.03, 11.37, 50.61], [3.67, 11.37, 49.04], [0.03, 11.37, 47.46], [0.96, 9.83, 44.43], [4.6, 9.83, 42.86], [0.96, 9.83, 41.28], [4.59, 9.83, 38.14], [0.06, 11.37, 36.57], [4.59, 9.83, 34.99], [0.08, 11.33, 31.86], [3.72, 11.36, 30.26], [0.11, 11.4, 28.74], [2.76, 0.58, 50.61], [0.95, 0.58, 49.04], [2.76, 0.59, 47.46], [3.68, 14.45, 44.43], [1.87, 14.45, 42.86], [3.68, 14.45, 41.28], [1.87, 14.45, 38.14], [2.78, 0.58, 36.57], [1.87, 14.45, 34.99], [2.81, 0.57, 31.92], [1.0, 0.58, 30.35], [2.8, 0.59, 28.76], [0.03, 14.45, 50.61], [3.67, 14.45, 49.04], [0.03, 14.45, 47.46], [0.96, 12.91, 44.43], [4.6, 12.91, 42.86], [0.96, 12.91, 41.28], [4.59, 12.91, 38.14], [0.06, 14.45, 36.57], [4.59, 12.91, 34.99], [0.08, 14.44, 31.92], [3.72, 14.46, 30.33], [0.08, 14.47, 28.76], [0.03, 2.12, 50.61], [3.67, 2.12, 49.04], [0.03, 2.13, 47.46], [0.96, 0.58, 44.43], [4.6, 0.58, 42.86], [0.96, 0.58, 41.28], [4.59, 0.58, 38.14], [0.06, 2.12, 36.57], [4.59, 0.58, 34.99], [0.08, 2.12, 31.93], [3.72, 2.12, 30.35], [0.08, 2.11, 28.77]], "largest_force_eV_per_A": 0.009}, "notes_on_the_results": {"warnings": ["Cu₃NbS₄'s bare levels, and so the dipole, are those of its partly filled plane, and may be far from a real surface's. So may the line-up, where the crystals hardly bond.", "Alone, the slab of Cu₃NbS₄ has rearranged, moving an atom of Cu by 4.0 Å. Its bare levels are that slab's, and the work is measured against it.", "The two joined cells are within 0.1 J/m² of each other, so either may form. The standard errors allow half of the differences between their values.", "The comparison with measurements had each search's own bare slabs and joined cell, so it doesn't test a work that is found this way."]}, "run_times": ["structure search with the learned potential PET-MAD and D3 (200 atoms): 353 s on 16 vCPUs (AMD EPYC).", "r²SCAN+rVV10 potentials and edges of a bulk crystal in our DFT code, 2 runs (3 to 8 atoms): 8 to 9 s each on 16 vCPUs (AMD EPYC, Intel Xeon).", "HSE06 band edges of a bulk crystal in our DFT code, 2 runs (3 to 8 atoms): 17 to 28 s each on 16 vCPUs (AMD EPYC).", "r²SCAN+rVV10 relaxation of a slab in our DFT code, 3 runs (80 to 200 atoms): 59 to 1,097 s each on 16 vCPUs (AMD EPYC).", "r²SCAN+rVV10 single point of a slab in our DFT code, 3 runs (80 to 200 atoms): 50 to 203 s each on 16 vCPUs (AMD EPYC, Intel Xeon).", "r²SCAN+rVV10 single point of the table's slab in our DFT code (80 atoms): 74 s on 16 vCPUs (Intel Xeon).", "r²SCAN+rVV10 single point of a slab in our DFT code, 3 runs (120 to 200 atoms): 163 to 286 s each on 16 vCPUs (AMD EPYC, Intel Xeon).", "r²SCAN+rVV10 single point of a slab in our DFT code (80 atoms): 89 s on 8 vCPUs (Intel Xeon).", "potentials and band edges of a bulk crystal in our DFT code, in r²SCAN+rVV10, 2 runs (3 to 8 atoms): 7 to 9 s each on 16 vCPUs (Intel Xeon).", "search of a film's placings with the learned potential PET-MAD and D3 (200 atoms): 126 s on 16 vCPUs (AMD EPYC).", "r²SCAN+rVV10 relaxation of a slab in our DFT code (200 atoms): 546 s on 32 vCPUs (Intel Xeon).", "HSE06 band edges of Cu₃NbS₄, at listed points and over the zone, in our DFT code (8 atoms): 17 s on 16 vCPUs (AMD EPYC).", "HSE06 band edges of MoS₂, at listed points and over the zone, in our DFT code (3 atoms): 16 s on 16 vCPUs (AMD EPYC)."]}